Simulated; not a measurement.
{"subject": "Diffusion of S along the coincidence interface of Cu(001) with TiN(001)", "series": ["Solutes and the host's own atoms diffusing along the coincidence interface of Cu(001) with TiN(001), in which the moving element changes", "Diffusion of S along interfaces of Cu (fcc), in which the liner or cap changes"], "method": "Plane-wave PAW r²SCAN, at a cutoff of 510 eV, with no spin–orbit coupling, zero-point energy, tunnelling or entropy. The periodic cell has 177 sites and one defect, 9.1 Å from its images. Its size is fixed, as are the atoms at its second interface, 15.0 Å away through the Cu and 8.7 Å on the other side. The perfect crystal's cell has 108 sites, and meshes that are about as dense. A learned potential proposed the defect's forms and the hops between them, some of several atoms at once, from 4.5 Å into the Cu, where heights are negative, to 1.0 Å beyond the interface. The guest wasn't tried on the sites of the TiN or inside that, where it may lie lower. An optimiser of ours then relaxed on r²SCAN's forces the forms that might be lowest, and the forms and saddles of the lowest routes, aiming at 0.03 eV/Å, on 5 k-points and with a Gaussian smearing of 0.25 eV. Those runs had no spin. It passed by those of the host's hops that the potential, corrected by the case's DFT results, put about 0.3 eV or more under their route's top. Hops in which atoms pass from site to site in a ring round the cell were left out. Each relaxed hop was traced from end to end, in steps that move no atom by more than about 1 Å, so a short one may have no points but its ends and its top. No frequencies were calculated. Each energy is a single point on 30 k-points, with a search for lower electronic states, extrapolated from a smearing of 0.15 eV. There the program solves a few k-points and interpolates to the rest, and the search's trials take a coarser mesh. The other methods are such single points on r²SCAN's deciding structures, on 30 k-points, scaled to their own volume of Cu: PBEsol (480 eV, lengths × 0.9964) and RPBE (480 eV, lengths × 1.0269). Lengths, charges and moments are r²SCAN's. A route is a chain of hops that carries S on without end, at least partly along the named direction, and its migration barrier is its highest point over that defect's lowest form. A guest and its vacancy or extra atom travel together, within about half the cell's width, so routes on which they part are left out. Each activation energy counts from the lowest state in its own cell, so where the interface binds the mover it can have a higher one than the crystal and still carry more. An activation energy adds the cost of forming that defect from the lowest state of S in the same cell, with the host's atoms taken from or given to the perfect crystal.", "known_errors": "In random cases without a gap, a second search, twice as hard and on another potential, changed the easiest direction's value by 0.03 eV on average (2% of the mean value), and by over 0.1 eV in 4 of 32, and the other direction's by 0.02 eV on average (1% of the mean value), and by over 0.1 eV in 3 of 32. In tests, mostly of metals' grain boundaries, a new search in a cell of about twice the area changed the easiest direction's value by 0.15 eV on average (8% of the mean value), and by over 0.1 eV in 7 of 12, and the other direction's by 0.13 eV on average (6% of the mean value), and by over 0.1 eV in 3 of 11. One ordered boundary or interface at 0 K isn't a real one, which is more disordered and has many routes.", "lab_check": "This sort missed its lab check, of activation energies along wires' interfaces. Differences between liners or caps were off by 0.39 eV, or 128% of their measured size. Real liners and caps are often amorphous, and ours are crystals.", "clean_interface": {"method": "r²SCAN", "surface_cells_of_wire_and_partner": [13, 9], "angle_between_their_shortest_lattice_vectors_deg": 33.7, "wire_strain_percent": 0, "partner_principal_strains_percent": [1.5, 1.5], "wire_thickness_A": 15.0, "partner_thickness_A": 8.6, "wire_atoms_in_a_full_layer": 13, "wire_atoms_added_at_the_interface": 1, "wires_outer_layers": [{"atoms": 14, "spacing_from_the_partners_first_layer_A": 2.32}], "pairs_across_the_interface": {"Cu-N": {"shortest_A": 1.99, "within_2.44_A": {"pairs_per_nm2": 7.2, "mean_A": 2.01}}, "Cu-Ti": {"shortest_A": 2.67, "within_3.5_A": {"pairs_per_nm2": 45.7, "mean_A": 2.96}}}, "work_of_separation_J_m2": 1.44, "parted_face": "The faces keep the interface's own arrangement or number of atoms, so they aren't both perfect.", "work_of_adhesion_against_a_perfect_face_J_m2": 1.32, "work_of_parting_one_layer_within_the_wire_J_m2": 2.85, "found_by": "learned potentials' searches over translations and the number of the wire's atoms, with the lowest forms relaxed in r²SCAN. The orientation and termination were chosen, and the interface was kept sharp."}, "in_the_perfect_crystal": [{"defect": "S on a site", "searched": {"PET-MAD": {"starts": 5, "forms": 1}, "r²SCAN": {"forms": 1}}, "forms": [{"form": "A", "S": {"neighbours_A": {"Cu": [2.55, 2.55, 2.55, 2.56, 2.56, 2.56, 2.56, 2.56, 2.57, 2.57, 2.57, 2.57]}, "next_atom_beyond_those_A": 3.59, "Voronoi_volume_A3": 11.9, "from_the_nearest_Cu_site_A": 0.01, "Bader_charge_e": -0.75}, "over_the_lowest_form_eV": {"r²SCAN": 0.0}}], "lowest_form_over_the_lowest_state_of_S_here_eV": {"r²SCAN": 0.0, "PBEsol": 0.0, "RPBE": 0.0}}, {"defect": "S in place of Cu, with one Cu vacancy", "searched": {"PET-MAD": {"starts": 20, "forms": 5, "paths": 9}, "r²SCAN": {"forms": 1, "paths": 2}}, "forms": [{"form": "A", "S": {"neighbours_A": {"Cu": [2.4, 2.4, 2.41, 2.41, 2.55, 2.58, 2.7, 2.71, 2.72, 2.72, 2.81]}, "next_atom_beyond_those_A": 3.39, "Voronoi_volume_A3": 13.1, "from_the_nearest_Cu_site_A": 0.29, "Bader_charge_e": -0.74}, "emptiest_Cu_site_before_it_was_emptied": {"neighbours_A": {"Cu": [2.53, 2.53, 2.53, 2.53, 2.53, 2.53, 2.53, 2.53, 2.53, 2.53, 2.53, 2.53]}, "next_atom_beyond_those_A": 3.58, "Voronoi_volume_A3": 11.4}, "nearest_atom_to_that_site_now_A": 2.24, "S_to_that_A": 2.24, "over_the_lowest_form_eV": {"r²SCAN": 0.0}}], "lowest_form_over_the_lowest_state_of_S_here_eV": {"r²SCAN": 0.73, "PBEsol": 0.87, "RPBE": 0.64}, "main_hops": [{"hop": 1, "between_forms": ["A", "A"], "atoms_that_move_A": [["S", 1.96]], "S_at_the_top": {"neighbours_A": {"Cu": [2.25, 2.26, 2.29, 2.29]}, "next_atom_beyond_those_A": 2.73, "Voronoi_volume_A3": 14.4, "Bader_charge_e": -0.71}, "top_over_its_two_ends_eV": {"r²SCAN": [0.2, 0.2]}, "top_over_the_lowest_form_eV": {"r²SCAN": 0.2}}, {"hop": 2, "between_forms": ["A", "A"], "atoms_that_move_A": [["Cu", 2.5]], "Cu_at_the_top": {"neighbours_A": {"S": [2.25], "Cu": [2.34, 2.36, 2.36, 2.74, 2.75, 2.75, 2.76]}, "next_atom_beyond_those_A": 3.29, "Voronoi_volume_A3": 14.5, "Bader_charge_e": 0.2}, "top_over_its_two_ends_eV": {"r²SCAN": [0.74, 0.74]}, "top_over_the_lowest_form_eV": {"r²SCAN": 0.74}}], "lowest_route_in_any_direction": {"hops_in_a_repeat": 4, "repeat_A": 2.53, "highest_hop": 2, "migration_barrier_eV": {"r²SCAN": 0.74, "PBEsol": 0.74, "RPBE": 0.64}}}, {"defect": "S as an interstitial, or on a site beside an interstitial Cu atom", "not_calculated": "The learned potential put this defect's forms, and any routes that it found, over 1 eV above another's."}], "at_the_interface": [{"defect": "S on a site", "searched": {"PET-MAD": {"starts": 30, "forms": 14}, "r²SCAN": {"forms": 3}}, "forms": [{"form": "A", "S": {"height_A": -1.36, "neighbours_A": {"Cu": [2.28, 2.35, 2.4, 2.41, 2.51, 2.73, 2.89], "Ti": [2.56]}, "next_atom_beyond_those_A": 2.96, "Voronoi_volume_A3": 13.0, "from_the_nearest_Cu_site_A": 0.31, "Bader_charge_e": -0.88}, "over_the_lowest_form_eV": {"r²SCAN": 0.0}}, {"form": "B", "S": {"height_A": -1.37, "neighbours_A": {"Cu": [2.33, 2.36, 2.38, 2.39, 2.46, 2.48, 2.74, 2.92, 2.93], "Ti": [2.55]}, "next_atom_beyond_those_A": 3.2, "Voronoi_volume_A3": 12.2, "from_the_nearest_Cu_site_A": 0.22, "Bader_charge_e": -0.92}, "over_the_lowest_form_eV": {"r²SCAN": 0.07}}], "lowest_form_over_the_lowest_state_of_S_here_eV": {"r²SCAN": 0.01, "PBEsol": 0.01, "RPBE": 0.0}}, {"defect": "S in place of Cu, with one Cu vacancy", "searched": {"PET-MAD": {"starts": 292, "forms": 239, "paths": 271}, "r²SCAN": {"forms": 28, "paths": 15, "further_tops_looked_at": 4}}, "forms": [{"form": "A", "S": {"height_A": -1.34, "neighbours_A": {"Cu": [2.26, 2.28, 2.43, 2.44, 2.7, 2.72, 2.82, 2.86], "Ti": [2.5]}, "next_atom_beyond_those_A": 3.22, "Voronoi_volume_A3": 13.1, "from_the_nearest_Cu_site_A": 1.27, "Bader_charge_e": -0.87}, "emptiest_Cu_site_before_it_was_emptied": {"height_A": -1.44, "neighbours_A": {"Cu": [2.35, 2.36, 2.41, 2.51, 2.51, 2.59, 2.61, 2.69, 2.81], "Ti": [2.67]}, "next_atom_beyond_those_A": 3.06, "Voronoi_volume_A3": 12.7}, "nearest_atom_to_that_site_now_A": 1.52, "S_to_that_A": 3.78, "host_atoms_well_off_their_sites": 2, "over_the_lowest_form_eV": {"r²SCAN": 0.0}}, {"form": "B", "S": {"height_A": -1.37, "neighbours_A": {"Cu": [2.29, 2.29, 2.43, 2.46, 2.59, 2.71, 2.75, 2.84], "Ti": [2.57]}, "next_atom_beyond_those_A": 3.04, "Voronoi_volume_A3": 13.1, "from_the_nearest_Cu_site_A": 0.14, "Bader_charge_e": -0.91}, "emptiest_Cu_site_before_it_was_emptied": {"height_A": -1.56, "neighbours_A": {"Cu": [2.34, 2.36, 2.4, 2.42, 2.43, 2.45, 2.57, 2.57, 2.81], "Ti": [2.69]}, "next_atom_beyond_those_A": 3.22, "Voronoi_volume_A3": 11.8}, "nearest_atom_to_that_site_now_A": 2.07, "S_to_that_A": 2.83, "over_the_lowest_form_eV": {"r²SCAN": 0.05}}, {"form": "C", "S": {"height_A": -1.32, "neighbours_A": {"Cu": [2.21, 2.32, 2.34, 2.39, 2.55], "Ti": [2.54]}, "next_atom_beyond_those_A": 2.95, "Voronoi_volume_A3": 13.3, "from_the_nearest_Cu_site_A": 1.27, "Bader_charge_e": -0.88}, "emptiest_Cu_site_before_it_was_emptied": {"height_A": -1.44, "neighbours_A": {"Cu": [2.35, 2.36, 2.41, 2.51, 2.51, 2.59, 2.61, 2.69, 2.81], "Ti": [2.67]}, "next_atom_beyond_those_A": 3.06, "Voronoi_volume_A3": 12.7}, "nearest_atom_to_that_site_now_A": 2.17, "S_to_that_A": 2.99, "host_atoms_well_off_their_sites": 1, "over_the_lowest_form_eV": {"r²SCAN": 0.61}}, {"form": "D", "S": {"height_A": -1.23, "neighbours_A": {"Cu": [2.21, 2.33, 2.38, 2.41], "Ti": [2.53]}, "next_atom_beyond_those_A": 2.83, "Voronoi_volume_A3": 15.0, "from_the_nearest_Cu_site_A": 1.44, "Bader_charge_e": -0.86}, "emptiest_Cu_site_before_it_was_emptied": {"height_A": -1.44, "neighbours_A": {"Cu": [2.35, 2.36, 2.41, 2.51, 2.51, 2.59, 2.61, 2.69, 2.81], "Ti": [2.67]}, "next_atom_beyond_those_A": 3.06, "Voronoi_volume_A3": 12.7}, "nearest_atom_to_that_site_now_A": 1.71, "S_to_that_A": 1.71, "over_the_lowest_form_eV": {"r²SCAN": 0.64}}], "lowest_form_over_the_lowest_state_of_S_here_eV": {"r²SCAN": 0.0, "PBEsol": 0.0, "RPBE": 0.06}, "main_hops": [{"hop": 1, "between_forms": ["one that isn't listed", "one that isn't listed"], "atoms_that_move_A": [["Cu", 1.83], ["Cu", 1.22]], "Cu_at_the_top": {"height_A": -1.07, "neighbours_A": {"Cu": [2.35, 2.5, 2.54, 2.54, 2.67, 2.91, 2.95], "N": [2.49], "Ti": [2.65, 2.92]}, "next_atom_beyond_those_A": 3.04, "Voronoi_volume_A3": 14.4, "Bader_charge_e": -0.03}, "top_over_the_lowest_form_eV": {"r²SCAN": 0.84}}, {"hop": 2, "between_forms": ["B", "one that isn't listed"], "atoms_that_move_A": [["S", 2.82]], "S_at_the_top": {"height_A": -1.11, "neighbours_A": {"Cu": [2.2, 2.21, 2.24]}, "next_atom_beyond_those_A": 2.58, "Voronoi_volume_A3": 14.8, "Bader_charge_e": -0.91}, "top_over_the_lowest_form_eV": {"r²SCAN": 0.84}}, {"hop": 3, "between_forms": ["one that isn't listed", "one that isn't listed"], "atoms_that_move_A": [["Cu", 2.1]], "Cu_at_the_top": {"height_A": -1.17, "neighbours_A": {"S": [2.31], "Cu": [2.37, 2.43, 2.47, 2.77, 2.92], "N": [2.48], "Ti": [2.7]}, "next_atom_beyond_those_A": 3.18, "Voronoi_volume_A3": 14.6, "Bader_charge_e": 0.12}, "top_over_the_lowest_form_eV": {"r²SCAN": 0.89}}, {"hop": 4, "between_forms": ["D", "C"], "atoms_that_move_A": [["Cu", 2.76], ["S", 1.32], ["Cu", 1.05]], "S_at_the_top": {"height_A": -1.14, "neighbours_A": {"Cu": [2.19, 2.22, 2.28, 2.48], "Ti": [2.39]}, "next_atom_beyond_those_A": 2.91, "Voronoi_volume_A3": 14.5, "Bader_charge_e": -0.9}, "top_over_its_two_ends_eV": {"r²SCAN": [0.27, 0.3]}, "top_over_the_lowest_form_eV": {"r²SCAN": 0.91}}], "lowest_route_along_[110]": {"highest_hop": 4, "migration_barrier_eV": {"r²SCAN": 0.91, "PBEsol": 1.17, "RPBE": 0.73}}, "lowest_route_along_[-110]": {"highest_hop": 4, "migration_barrier_eV": {"r²SCAN": 0.91, "PBEsol": 1.17, "RPBE": 0.73}}}, {"defect": "S as an interstitial, or on a site beside an interstitial Cu atom", "searched": {"PET-MAD": {"starts": 245, "forms": 65, "paths": 184}, "r²SCAN": {"forms": 4, "paths": 2, "further_tops_looked_at": 4}}, "forms": [{"form": "A", "S": {"height_A": -1.38, "neighbours_A": {"Cu": [2.26, 2.26, 2.27, 2.3, 2.54, 2.65, 2.82, 2.86], "Ti": [2.57]}, "next_atom_beyond_those_A": 3.25, "Voronoi_volume_A3": 12.3, "from_the_nearest_Cu_site_A": 1.26, "Bader_charge_e": -0.87}, "host_atoms_well_off_their_sites": 2, "over_the_lowest_form_eV": {"r²SCAN": 0.0}}, {"form": "B", "S": {"height_A": -1.26, "neighbours_A": {"Cu": [2.23, 2.32, 2.35, 2.35, 2.4, 2.42, 2.76], "Ti": [2.49]}, "next_atom_beyond_those_A": 3.07, "Voronoi_volume_A3": 11.8, "from_the_nearest_Cu_site_A": 0.81, "Bader_charge_e": -0.92}, "Cu_atom_farthest_off_a_site": {"height_A": -1.47, "neighbours_A": {"Cu": [2.31, 2.32, 2.34, 2.35, 2.56, 2.56, 2.62, 2.63], "Ti": [2.6]}, "next_atom_beyond_those_A": 3.21, "Voronoi_volume_A3": 12.3, "from_the_nearest_Cu_site_A": 1.24}, "S_to_that_A": 4.47, "host_atoms_well_off_their_sites": 3, "over_the_lowest_form_eV": {"r²SCAN": 0.07}}, {"form": "C", "S": {"height_A": -1.21, "neighbours_A": {"Cu": [2.2, 2.3, 2.3, 2.33, 2.34, 2.35], "Ti": [2.45]}, "next_atom_beyond_those_A": 3.05, "Voronoi_volume_A3": 11.5, "from_the_nearest_Cu_site_A": 1.41, "Bader_charge_e": -0.93}, "host_atoms_well_off_their_sites": 1, "over_the_lowest_form_eV": {"r²SCAN": 0.13}}], "lowest_form_over_the_lowest_state_of_S_here_eV": {"r²SCAN": 0.22, "PBEsol": 0.22, "RPBE": 0.08}, "main_hops": [{"hop": 1, "between_forms": ["A", "C"], "atoms_that_move_A": [["S", 2.94], ["Cu", 1.4]], "S_at_the_top": {"height_A": -1.5, "neighbours_A": {"Cu": [2.16, 2.17, 2.17, 2.24]}, "next_atom_beyond_those_A": 2.93, "Voronoi_volume_A3": 13.7, "Bader_charge_e": -0.84}, "top_over_its_two_ends_eV": {"r²SCAN": [1.37, 1.23]}, "top_over_the_lowest_form_eV": {"r²SCAN": 1.37}}], "lowest_route_along_[110]": {"hops_in_a_repeat": 4, "repeat_A": {"[110]": 7.58, "[-110]": 5.06}, "highest_hop": 1, "migration_barrier_eV": {"r²SCAN": 1.37, "PBEsol": 1.39, "RPBE": 1.04}}, "lowest_route_along_[-110]": {"hops_in_a_repeat": 4, "repeat_A": {"[110]": 7.58, "[-110]": 5.06}, "highest_hop": 1, "migration_barrier_eV": {"r²SCAN": 1.37, "PBEsol": 1.39, "RPBE": 1.04}}}], "result": {"in the perfect crystal": {"carried_in_r²SCAN_by": "S in place of Cu, with one Cu vacancy", "activation_energy_eV": {"r²SCAN": 1.47, "PBEsol": 1.61, "RPBE": 1.28}}, "along [110]": {"carried_in_r²SCAN_by": "S in place of Cu, with one Cu vacancy", "activation_energy_eV": {"r²SCAN": 0.91, "PBEsol": 1.17, "RPBE": 0.78}}, "along [-110]": {"carried_in_r²SCAN_by": "S in place of Cu, with one Cu vacancy", "activation_energy_eV": {"r²SCAN": 0.91, "PBEsol": 1.17, "RPBE": 0.78}}, "segregation_energy_eV_negative_if_bound": {"r²SCAN": -1.5, "PBEsol": -1.33, "RPBE": -1.29}, "easiest_top_over_the_lowest_state_in_the_perfect_crystal_eV": {"r²SCAN": -0.59, "PBEsol": -0.16, "RPBE": -0.51}, "easiest_direction_less_the_perfect_crystal_eV": {"r²SCAN": -0.56, "PBEsol": -0.44, "RPBE": -0.5}, "agreement": "The methods agree on the sign. In r²SCAN, PBEsol and RPBE the activation energy is lower along the interface. They span 0.12 eV, or 21% of the largest.", "with_the_segregation_energy_counted": {"about": "That difference plus the segregation energy is the change in the activation energy of the flux of S, while it's dilute and in equilibrium with the perfect crystal. A strongly bound one soon fills its sites, and then gains less.", "easiest_direction_less_the_perfect_crystal_eV": {"r²SCAN": -2.06, "PBEsol": -1.77, "RPBE": -1.79}, "agreement": "The methods agree on the sign. In r²SCAN, PBEsol and RPBE that flux has a lower activation energy along the interface. They span 0.29 eV, or 14% of the largest."}, "log10_rates": {"about": "The common logarithm of (kT/h) exp(−E/kT), per second, with that activation energy as E. The prefactor is assumed, and entropies and correlation are left out, so it may be off by a few powers of ten.", "at_100_C": {"easiest direction": {"r²SCAN": 0.6, "PBEsol": -2.9, "RPBE": 2.4, "spread": 5.3}, "perfect crystal": {"r²SCAN": -7.0, "PBEsol": -8.9, "RPBE": -4.4, "spread": 4.5}}, "at_400_C": {"easiest direction": {"r²SCAN": 6.3, "PBEsol": 4.4, "RPBE": 7.3, "spread": 2.9}, "perfect crystal": {"r²SCAN": 2.1, "PBEsol": 1.1, "RPBE": 3.6, "spread": 2.5}}}}, "structures": {"of": "S in place of Cu, with one Cu vacancy, at the interface, relaxed in r²SCAN", "cell_A": [[-7.5849, 5.0566, 0.0], [-5.0566, -7.5849, 0.0], [3.7924, -2.5283, 23.6599]], "interface_at_z_A": 11.83, "symbols": "Ti N Ti N Ti N Ti N Ti N Ti N Ti N Ti N Ti N Cu Cu Cu Cu Cu Cu Cu Cu Cu Cu Cu Cu Cu Ti N Ti N Ti N Ti N Ti N Ti N Ti N Ti N Ti N Ti N Ti N Ti N Ti N Ti N Ti N Ti N Ti N Ti N Ti N Ti N Ti N Ti N Ti N Ti N Ti N Ti N Ti N Cu Cu Cu Cu Cu Cu Cu Cu Cu Cu Cu Cu Cu Cu Cu Cu Cu Cu Cu Cu Cu Cu Cu Cu Cu Cu Cu Cu Cu Cu Cu Cu Cu Cu Cu Cu Cu Cu Cu Cu Cu Cu Cu Cu Cu Cu Cu Cu Cu Cu Cu Cu Cu Cu Cu Cu Cu Cu Cu Cu Cu Cu Cu Cu Cu Cu Cu Cu Cu Cu Cu Cu Cu Cu Cu Cu Cu Cu Cu Cu Cu Cu Cu Cu Cu Cu Cu Cu Cu Cu S", "lowest_form_A": [[10.54, 2.14, 19.23], [12.64, 2.53, 19.19], [7.21, -2.96, 19.23], [9.26, -2.53, 19.24], [8.89, -0.43, 19.23], [10.96, -0.0, 19.24], [13.02, 0.43, 19.23], [10.11, -6.74, 19.23], [9.68, -4.68, 19.23], [11.78, -4.2, 19.31], [11.34, -2.1, 19.23], [13.5, -1.66, 19.32], [8.01, 3.84, 19.24], [10.11, 4.21, 19.23], [4.63, -1.31, 19.24], [6.72, -0.87, 19.32], [6.32, 1.26, 19.27], [8.45, 1.66, 19.31], [6.32, 1.26, 21.86], [13.81, -1.35, 21.41], [8.88, -1.25, 21.75], [8.76, 1.35, 21.41], [8.83, 3.83, 21.75], [11.39, -6.36, 21.75], [11.34, -1.28, 21.75], [11.37, 1.24, 21.68], [6.3, -3.79, 21.67], [6.41, -1.18, 21.41], [13.93, 1.26, 21.67], [8.85, -3.77, 21.68], [11.46, -3.88, 21.41], [4.3, 0.84, 12.99], [6.32, 1.26, 12.98], [5.88, 3.4, 12.97], [8.02, 3.79, 12.99], [2.5, -1.7, 13.03], [4.62, -1.27, 12.99], [6.77, -0.87, 12.97], [8.85, -0.42, 12.92], [8.35, 1.68, 12.99], [10.54, 2.12, 13.0], [10.14, 4.23, 13.03], [7.16, -2.95, 12.95], [9.28, -2.52, 12.99], [11.38, -2.12, 12.92], [10.95, -0.0, 12.98], [13.07, 0.42, 12.93], [12.64, 2.53, 12.99], [9.69, -4.65, 13.01], [6.32, 1.26, 15.09], [8.42, 1.68, 15.03], [8.0, 3.78, 15.07], [10.11, 4.22, 15.05], [4.64, -1.26, 15.07], [6.75, -0.84, 15.04], [8.85, -0.42, 15.06], [10.95, -0.0, 15.02], [10.52, 2.1, 15.07], [12.64, 2.53, 15.03], [7.18, -2.95, 15.08], [9.28, -2.53, 15.02], [11.38, -2.11, 15.06], [5.89, 3.37, 15.04], [13.05, 0.42, 15.07], [2.53, -1.69, 15.04], [9.7, -4.63, 15.07], [4.22, 0.84, 15.04], [8.41, 1.68, 17.18], [10.53, 2.11, 17.19], [10.12, 4.22, 17.15], [7.17, -2.95, 17.19], [6.74, -0.84, 17.18], [8.85, -0.42, 17.19], [10.96, 0.0, 17.15], [13.06, 0.42, 17.19], [12.64, 2.53, 17.15], [9.7, -4.64, 17.19], [9.27, -2.53, 17.15], [11.38, -2.11, 17.18], [13.48, -1.69, 17.18], [8.0, 3.79, 17.2], [10.1, -6.75, 17.15], [4.64, -1.26, 17.2], [11.81, -4.21, 17.18], [6.32, 1.26, 17.22], [7.58, 2.55, 23.44], [15.14, -0.02, 23.44], [10.09, 0.03, 23.45], [10.1, 2.5, 23.4], [5.08, -2.51, 23.44], [12.64, -5.08, 23.44], [12.66, -0.01, 23.41], [12.64, 2.53, 23.43], [7.56, -2.52, 23.4], [7.61, 0.0, 23.44], [10.13, -5.04, 23.4], [10.13, -2.56, 23.45], [12.61, -2.53, 23.44], [5.06, 6.33, 1.57], [7.57, -3.8, 1.57], [7.59, 3.79, 1.56], [2.52, -1.27, 1.56], [2.53, 1.27, 1.58], [10.11, -1.26, 1.58], [10.12, 3.8, 1.56], [5.05, -1.26, 1.56], [5.05, 1.25, 1.57], [5.05, 3.8, 1.58], [7.59, -1.28, 1.58], [7.58, 1.28, 1.57], [10.1, 1.26, 1.58], [6.32, 5.05, 3.37], [1.26, 0.0, 3.38], [8.85, 2.53, 3.36], [8.84, 5.06, 3.36], [3.79, -0.01, 3.36], [3.8, 2.53, 3.37], [11.37, 2.52, 3.38], [6.31, -2.53, 3.37], [6.32, 0.0, 3.36], [6.31, 2.53, 3.36], [8.84, -2.54, 3.38], [8.84, -0.0, 3.37], [11.38, 0.01, 3.38], [2.53, -1.27, 5.15], [2.54, 1.26, 5.16], [10.1, 3.8, 5.15], [5.05, -1.26, 5.16], [5.05, 1.25, 5.16], [5.06, 3.79, 5.17], [7.57, -3.8, 5.18], [7.58, -1.26, 5.17], [7.58, 1.27, 5.16], [7.57, 3.79, 5.16], [10.11, -1.26, 5.15], [10.1, 1.26, 5.16], [12.64, 1.27, 5.18], [3.81, -0.03, 6.98], [3.8, 2.51, 6.95], [6.28, -2.52, 6.94], [6.32, 0.02, 6.98], [6.31, 2.51, 6.98], [6.34, 5.06, 6.96], [8.85, -2.52, 6.95], [8.84, 0.01, 6.95], [8.82, 2.56, 6.98], [8.84, 5.05, 6.98], [11.37, -0.01, 6.96], [11.32, 2.52, 6.96], [8.89, -5.06, 6.96], [5.03, 3.75, 8.77], [7.6, -1.22, 8.76], [7.62, 1.3, 8.83], [7.52, 3.83, 8.75], [2.66, -1.26, 8.95], [10.1, -1.27, 8.75], [10.03, 1.26, 8.74], [9.96, 3.77, 8.93], [5.11, -1.3, 8.74], [12.69, 1.24, 8.66], [7.52, -3.74, 8.61], [10.19, -3.8, 8.74], [6.28, 2.52, 10.48], [8.91, -0.13, 10.82], [8.37, 3.86, 11.01], [4.27, -1.33, 11.01], [5.01, 1.23, 8.83], [11.36, 0.04, 10.35], [10.29, 2.22, 11.01], [6.34, -2.6, 10.57], [6.36, -0.01, 10.46], [9.95, -4.75, 11.01], [8.84, -2.59, 10.34], [11.31, -2.42, 10.82], [6.27, 5.09, 10.6], [12.64, 2.59, 10.49]], "top_of_the_easiest_route_A": [[10.54, 2.14, 19.23], [12.64, 2.53, 19.19], [7.21, -2.96, 19.23], [9.26, -2.53, 19.24], [8.89, -0.43, 19.23], [10.96, -0.0, 19.24], [13.02, 0.43, 19.23], [10.11, -6.74, 19.23], [9.68, -4.68, 19.23], [11.78, -4.2, 19.31], [11.34, -2.1, 19.23], [13.5, -1.66, 19.32], [8.01, 3.84, 19.24], [10.11, 4.21, 19.23], [4.63, -1.31, 19.24], [6.72, -0.87, 19.32], [6.32, 1.26, 19.27], [8.45, 1.66, 19.31], [6.32, 1.26, 21.86], [13.81, -1.35, 21.41], [8.88, -1.25, 21.75], [8.76, 1.35, 21.41], [8.83, 3.83, 21.75], [11.39, -6.36, 21.75], [11.34, -1.28, 21.75], [11.37, 1.24, 21.68], [6.3, -3.79, 21.67], [6.41, -1.18, 21.41], [13.93, 1.26, 21.67], [8.85, -3.77, 21.68], [11.46, -3.88, 21.41], [4.24, 0.8, 12.99], [6.32, 1.25, 13.01], [5.92, 3.33, 13.03], [7.98, 3.76, 13.09], [2.52, -1.66, 13.03], [4.62, -1.28, 13.04], [6.71, -0.83, 13.03], [8.84, -0.41, 12.93], [8.41, 1.71, 13.04], [10.52, 2.07, 13.05], [10.06, 4.22, 13.01], [7.13, -2.95, 12.95], [9.27, -2.59, 12.96], [11.37, -2.14, 12.96], [10.93, 0.02, 12.95], [13.07, 0.39, 12.96], [12.62, 2.51, 12.99], [9.66, -4.66, 12.98], [6.3, 1.25, 15.11], [8.41, 1.67, 15.05], [7.99, 3.8, 15.11], [10.1, 4.21, 15.07], [4.63, -1.27, 15.1], [6.74, -0.85, 15.06], [8.86, -0.44, 15.06], [10.94, -0.02, 15.01], [10.53, 2.1, 15.09], [12.63, 2.52, 15.02], [7.15, -2.95, 15.07], [9.26, -2.54, 15.01], [11.36, -2.12, 15.06], [5.88, 3.36, 15.06], [13.04, 0.4, 15.07], [2.51, -1.69, 15.05], [9.68, -4.63, 15.08], [4.2, 0.83, 15.05], [8.42, 1.68, 17.18], [10.53, 2.1, 17.2], [10.12, 4.21, 17.16], [7.16, -2.95, 17.19], [6.74, -0.84, 17.17], [8.84, -0.43, 17.19], [10.95, -0.0, 17.16], [13.05, 0.42, 17.19], [12.63, 2.52, 17.15], [9.69, -4.64, 17.2], [9.27, -2.54, 17.15], [11.37, -2.11, 17.19], [13.47, -1.7, 17.18], [8.0, 3.79, 17.22], [10.1, -6.74, 17.16], [4.63, -1.26, 17.22], [11.8, -4.22, 17.18], [6.32, 1.26, 17.24], [7.59, 2.56, 23.42], [15.14, -0.02, 23.43], [10.1, 0.04, 23.43], [10.1, 2.51, 23.39], [5.1, -2.5, 23.43], [12.65, -5.08, 23.43], [12.67, -0.01, 23.39], [12.65, 2.53, 23.41], [7.56, -2.51, 23.39], [7.62, 0.01, 23.42], [10.13, -5.03, 23.39], [10.14, -2.56, 23.43], [12.62, -2.52, 23.42], [5.08, 6.34, 1.54], [7.59, -3.79, 1.54], [7.6, 3.8, 1.53], [2.54, -1.26, 1.53], [2.55, 1.28, 1.55], [10.13, -1.25, 1.54], [10.13, 3.81, 1.53], [5.06, -1.25, 1.53], [5.07, 1.26, 1.53], [5.07, 3.82, 1.55], [7.6, -1.26, 1.54], [7.6, 1.29, 1.53], [10.12, 1.27, 1.55], [6.34, 5.07, 3.32], [1.29, 0.02, 3.32], [8.87, 2.55, 3.32], [8.87, 5.07, 3.32], [3.81, 0.02, 3.32], [3.82, 2.55, 3.32], [11.39, 2.54, 3.32], [6.34, -2.5, 3.32], [6.34, 0.02, 3.31], [6.34, 2.55, 3.31], [8.87, -2.51, 3.33], [8.86, 0.02, 3.32], [11.39, 0.02, 3.32], [2.55, -1.25, 5.1], [2.57, 1.3, 5.1], [10.14, 3.82, 5.11], [5.1, -1.24, 5.09], [5.11, 1.29, 5.1], [5.09, 3.82, 5.09], [7.6, -3.76, 5.08], [7.61, -1.23, 5.1], [7.61, 1.29, 5.1], [7.61, 3.81, 5.09], [10.14, -1.23, 5.09], [10.12, 1.29, 5.11], [12.66, 1.28, 5.09], [3.88, 0.03, 6.84], [3.86, 2.59, 6.87], [6.38, -2.46, 6.89], [6.37, 0.03, 6.92], [6.38, 2.56, 6.92], [6.33, 5.06, 6.88], [8.87, -2.48, 6.87], [8.85, 0.02, 6.91], [8.85, 2.56, 6.89], [8.88, 5.09, 6.88], [11.41, 0.03, 6.89], [11.42, 2.55, 6.87], [8.86, -5.02, 6.82], [5.13, 1.35, 8.68], [5.07, 3.83, 8.77], [7.6, -1.27, 8.8], [7.66, 1.26, 8.77], [7.59, 3.86, 8.71], [2.52, -1.17, 8.54], [10.11, -1.24, 8.64], [10.09, 1.32, 8.61], [10.22, 3.86, 8.56], [5.06, -1.21, 8.72], [12.7, 1.25, 8.67], [7.69, -3.8, 8.66], [10.22, -3.76, 8.52], [6.37, 2.59, 10.43], [13.44, 0.06, 10.9], [8.73, -0.38, 10.9], [3.29, -2.11, 10.52], [3.84, 0.28, 10.36], [11.12, 0.07, 10.31], [11.59, 2.46, 10.4], [6.79, -2.58, 10.85], [6.3, 0.06, 10.47], [9.03, -5.15, 10.5], [9.14, -2.7, 10.3], [11.5, -2.27, 10.92], [9.72, 3.74, 10.69]]}, "run_times": ["search for forms and paths on the learned potential PET-MAD, 24 runs (107 to 178 atoms): 2 to 5,277 s each on 8 vCPUs (AMD EPYC, Intel Xeon).", "search for forms and paths on the learned potential PET-MAD, 2 runs (176 to 178 atoms): 3,919 to 4,679 s each on 16 vCPUs (AMD EPYC).", "force constants on the learned potential PET-MAD, from which DFT's optimiser starts, 22 runs (176 to 178 atoms): 51 to 267 s each on 8 vCPUs (AMD EPYC, Intel Xeon).", "r²SCAN relaxations of forms, paths and saddles in the DFT code, 26 runs (176 to 178 atoms): 13 to 123 s each on one H100.", "r²SCAN single point, with a search for lower electronic states, in the DFT code, 19 runs (107 to 178 atoms): 39 to 117 s each on one H100.", "PBEsol stresses of the perfect crystal, for its lattice, in the DFT code (1 atoms): 4 s on 16 vCPUs (AMD EPYC).", "PBEsol single point, with a search for lower electronic states, in the DFT code, 11 runs (107 to 178 atoms): 26 to 48 s each on one H100.", "RPBE stresses of the perfect crystal, for its lattice, in the DFT code (1 atoms): 5 s on 16 vCPUs (AMD EPYC).", "RPBE single point, with a search for lower electronic states, in the DFT code, 11 runs (107 to 178 atoms): 26 to 53 s each on one H100.", "r²SCAN single point, with a search for lower electronic states, in the DFT code (177 atoms): 82 s on one H200.", "PBEsol single point, with a search for lower electronic states, in the DFT code (177 atoms): 43 s on one H200.", "RPBE single point, with a search for lower electronic states, in the DFT code (177 atoms): 40 s on one H200.", "r²SCAN relaxations of forms, paths and saddles in the DFT code, 4 runs (107 to 108 atoms): 167 to 876 s each on 8 vCPUs (AMD EPYC, Intel Xeon)."]}